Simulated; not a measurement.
{"formula": "Sr5Ir3O12", "space_group": "P-62m", "property": "pair of antisites", "of": {"defect": "Ir and Sr on each other's sites", "charge": 0}, "method": {"name": "r²SCAN supercell, relaxed in a fixed cell", "program": "dft", "known_error": "It wasn't checked against measurement; in our tests larger cells changed it by up to 0.52 eV, and may change it by more where the two atoms aren't neighbours or leave their sites."}, "notes": ["Two nearby atoms of unlike elements, from among Ir and Sr, were exchanged in a ferrimagnetic supercell of 60 atoms that repeats every 9.8 Å, and all atoms were relaxed in the fixed cell.", "An element's sites are numbered in the order in which the structure lists them.", "The values leave out spin–orbit coupling.", "The remaining notes are on the crystal's structure and ground state.", "Without a U, r²SCAN can turn an insulating oxide or halide with moments into a metal.", "The magnetic orders were compared without spin–orbit coupling, which is strong on Ir, and can change which is lowest.", "r²SCAN can give a metal moments that are too large, or that the real one lacks, and can choose the wrong order."], "caution": "The crystal's structure or ground state is in some doubt; see the notes after the results.", "values": {"energy_to_exchange_two_nearby_atoms_eV": 3.48}, "structure": {"cell": {"a": 9.874, "c": 3.279}, "sites": [["Sr", "2c", "1/3", "2/3", 0], ["Sr", "3f", 0.2805, 0, 0], ["Ir", "3g", 0.6647, 0, 0.5], ["O", "3f", 0.5409, 0, 0], ["O", "3f", 0.7905, 0, 0], ["O", "6k", 0.214, 0.4416, 0.5]], "relaxed_in": "r²SCAN", "starting_structure": "a guess, made by putting other elements into another crystal's structure, and relaxing or resizing it with learned potentials"}, "ground_state": {"method": "r²SCAN", "program": "dft", "energy_above_hull_meV_per_atom": 0, "magnetic_order": "ferrimagnetic", "kind_of_order_is_decided_in_this_method": false}, "notes_on_the_results": {"notes": ["The cheapest pair is Ir–Sr2 (3.49 Å), whose exchange takes 3.48 eV.", "The mean distance to the atoms that were nearest to each site goes from 2.02 to 2.44 Å with Sr on Ir's site (6 O, which end at 2.31 to 2.63 Å) and from 2.52 to 2.24 Å with Ir on Sr2's site (7 O, which end at 2.01 to 3.01 Å). Those atoms are each site's nearest before the swap, and needn't be so afterwards. The distances that shorten by 0.4 Å or more, to under 3.6 Å, are 3 Ir–O from 2.53 to 2.02 Å, 1 O–Sr from 4.12 to 3.53 Å, 1 Ir–O from 3.74 to 3.30 Å, 2 O–O from 3.24 to 2.76 Å, 1 O–O from 3.28 to 2.85 Å, 1 O–O from 3.66 to 2.99 Å and 3 more, which may include new bonds. One O atom moves by 0.7 Å.", "The exchanged atoms' moments: Ir +0.0 μB, against −0.7 on its own site. Each is counted in a sphere whose size follows the atom's shortest bond, so part of a change can come from that. It changes the crystal's net moment by −2.47 μB.", "A learned potential (PET-OMat) gave DFT its first guesses, and found no other low minimum by pushing the atoms around this pair, leaving aside any in which it goes back. Also relaxed: another Ir–Sr2 (3.49 Å), at the same energy; a third Ir–Sr2 (3.49 Å), at the same energy; Ir–Sr1 (3.67 Å), 0.62 eV higher; another Ir–Sr1 (3.67 Å), 0.62 eV higher; Ir–Sr2 (4.13 Å), 0.71 eV higher. Part of that comparison is only on the relaxation's coarser k-points.", "The remaining notes are on the crystal's structure and ground state.", "The magnetic order is undecided, since the lowest states are too close to rank with confidence.", "Spin–orbit coupling takes the ground state's density of states at the Fermi level from 0.19 to 0.24 per eV per atom."]}, "run_times": {"this_property": ["The learned potential PET-OMat, relaxations of a supercell with an antisite pair (60 atoms, 6 defect positions): 71 s on 16 vCPUs (AMD EPYC).", "r²SCAN relaxation in a fixed cell, 12 runs (60 atoms, 3×3×3 k-mesh, spin-polarised): from 93 s (7 steps) to 3.5 min (6 steps) on 16 vCPUs (AMD EPYC), summing to 31 min.", "r²SCAN single point, 16 runs (spin-polarised): from 64 s (60 atoms, 3×3×3 k-mesh) to 12 min (60 atoms, 6×6×6 k-mesh) on 16 vCPUs (AMD EPYC), summing to 53 min.", "r²SCAN single point (20 atoms, 81 k-points, spin-polarised): 37 s on 4 vCPUs (AMD EPYC).", "Together these used 23 vCPU-hours.", "Its runs, timed or not, include those on the perfect crystal."]}}